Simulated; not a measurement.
{"series": "Diffusion of Al along interfaces of Ir (fcc)", "what_changes": "the liner or cap", "about": "These values are gathered from the members' own records, and the series may have further members that aren't given here. A pair of members is compared in the methods that have both. The methods disagree on it if two put it in opposite orders, each by more than any stated margin, and it's otherwise too close to tell if one is within that margin. Signs are counted likewise. A percentage is null where the mean size is within the margin. Agreement between methods doesn't show that they're right.", "quantities": [{"quantity": "activation energy in the easiest direction, in eV", "methods_and_checks": ["r²SCAN forms and saddles in the DFT code, from a learned potential's search, with the other methods as single points on those structures, scaled to their own lattices. They're at 0 K, with one defect in a small periodic cell. Each activation energy counts from the lowest state in its own cell, so an interface that binds the mover can have a higher one than the crystal and still carry more. H, B, C, N and O were made to travel only as interstitials. Guests weren't tried inside the liner or cap. This sort missed its lab check, of activation energies along wires' interfaces. Differences between liners or caps were off by 0.39 eV, or 128% of their measured size. Real liners and caps are often amorphous, and ours are crystals."], "members": [{"member": "coincidence interface of Ir(111) with N-terminated TiN(111)", "r²SCAN": 1.64, "PBEsol": 1.57, "RPBE": 1.57}, {"member": "coincidence interface of Ir(111) with Si-terminated 3C-SiC(111)", "r²SCAN": 3.94, "PBEsol": 4.34, "RPBE": 3.68}, {"member": "coincidence interface of Ir(111) with Ta-terminated WC-type TaN(0001)", "r²SCAN": 3.5, "PBEsol": 3.78, "RPBE": 3.27}, {"member": "coincidence interface of Ir(111) with Ti-terminated TiN(111)", "note": "For Al in place of Ir, with one Ir vacancy, at the interface: the host can rebuild around it into a structure that is 0.87 eV lower in r²SCAN, at the relaxations' settings. That was set aside, so its forms here are only metastable, and a route through rebuilt ones might have a lower top.", "r²SCAN": 3.8, "PBEsol": 4.14, "RPBE": 3.56}, {"member": "coincidence interface of Ir(111) with β-Si3N4(0001)", "r²SCAN": 3.37, "PBEsol": 3.79, "RPBE": 3.03}], "agreement": {"margin": 0.05, "all methods": {"on_each_member's_sign": {"agree": 5, "disagree": 0}, "on_each_pair's_order": {"agree": 9, "disagree": 0, "too_close_to_tell": 1}}, "PBEsol against r²SCAN": {"on_each_member's_sign": {"agree": 5, "disagree": 0}, "on_each_pair's_order": {"agree": 9, "disagree": 0, "too_close_to_tell": 1}, "mean_difference": 0.274, "mean_absolute_difference_as_percent_of_the_mean_size": 9.3, "mean_absolute_difference_in_changes_between_members_as_percent_of_their_mean_size": 21.9}, "RPBE against r²SCAN": {"on_each_member's_sign": {"agree": 5, "disagree": 0}, "on_each_pair's_order": {"agree": 10, "disagree": 0}, "mean_difference": -0.228, "mean_absolute_difference_as_percent_of_the_mean_size": 7.0, "mean_absolute_difference_in_changes_between_members_as_percent_of_their_mean_size": 11.3}}}, {"quantity": "segregation energy of the lowest state, in eV (negative where it's bound)", "methods_and_checks": ["r²SCAN forms and saddles in the DFT code, from a learned potential's search, with the other methods as single points on those structures, scaled to their own lattices. They're at 0 K, with one defect in a small periodic cell. Each activation energy counts from the lowest state in its own cell, so an interface that binds the mover can have a higher one than the crystal and still carry more. H, B, C, N and O were made to travel only as interstitials. Guests weren't tried inside the liner or cap. This sort missed its lab check, of activation energies along wires' interfaces. Differences between liners or caps were off by 0.39 eV, or 128% of their measured size. Real liners and caps are often amorphous, and ours are crystals."], "members": [{"member": "coincidence interface of Ir(111) with N-terminated TiN(111)", "r²SCAN": -0.81, "RPBE": -0.77}, {"member": "coincidence interface of Ir(111) with Si-terminated 3C-SiC(111)", "r²SCAN": -0.3, "PBEsol": -0.29, "RPBE": -0.28}, {"member": "coincidence interface of Ir(111) with Ta-terminated WC-type TaN(0001)", "r²SCAN": -0.07, "PBEsol": -0.09, "RPBE": -0.08}, {"member": "coincidence interface of Ir(111) with Ti-terminated TiN(111)", "note": "For Al in place of Ir, with one Ir vacancy, at the interface: the host can rebuild around it into a structure that is 0.87 eV lower in r²SCAN, at the relaxations' settings. That was set aside, so its forms here are only metastable, and a route through rebuilt ones might have a lower top.", "r²SCAN": -0.04, "PBEsol": -0.06, "RPBE": -0.05}, {"member": "coincidence interface of Ir(111) with β-Si3N4(0001)"}]}, {"quantity": "activation energy in the easiest direction less the perfect crystal's, in eV", "methods_and_checks": ["r²SCAN forms and saddles in the DFT code, from a learned potential's search, with the other methods as single points on those structures, scaled to their own lattices. They're at 0 K, with one defect in a small periodic cell. Each activation energy counts from the lowest state in its own cell, so an interface that binds the mover can have a higher one than the crystal and still carry more. H, B, C, N and O were made to travel only as interstitials. Guests weren't tried inside the liner or cap. This sort missed its lab check, of activation energies along wires' interfaces. Differences between liners or caps were off by 0.39 eV, or 128% of their measured size. Real liners and caps are often amorphous, and ours are crystals."], "members": [{"member": "coincidence interface of Ir(111) with N-terminated TiN(111)", "r²SCAN": -2.47, "PBEsol": -2.88, "RPBE": -2.28}, {"member": "coincidence interface of Ir(111) with Si-terminated 3C-SiC(111)", "r²SCAN": -0.16, "PBEsol": -0.1, "RPBE": -0.17}, {"member": "coincidence interface of Ir(111) with Ta-terminated WC-type TaN(0001)", "r²SCAN": -0.6, "RPBE": -0.59}, {"member": "coincidence interface of Ir(111) with Ti-terminated TiN(111)", "note": "For Al in place of Ir, with one Ir vacancy, at the interface: the host can rebuild around it into a structure that is 0.87 eV lower in r²SCAN, at the relaxations' settings. That was set aside, so its forms here are only metastable, and a route through rebuilt ones might have a lower top.", "r²SCAN": -0.31, "PBEsol": -0.31, "RPBE": -0.29}, {"member": "coincidence interface of Ir(111) with β-Si3N4(0001)", "r²SCAN": -0.74, "PBEsol": -0.66, "RPBE": -0.83}]}, {"quantity": "activation energy of that mover's dilute flux in the easiest direction less the perfect crystal's, in eV (with the segregation energy counted)", "methods_and_checks": ["r²SCAN forms and saddles in the DFT code, from a learned potential's search, with the other methods as single points on those structures, scaled to their own lattices. They're at 0 K, with one defect in a small periodic cell. Each activation energy counts from the lowest state in its own cell, so an interface that binds the mover can have a higher one than the crystal and still carry more. H, B, C, N and O were made to travel only as interstitials. Guests weren't tried inside the liner or cap. This sort missed its lab check, of activation energies along wires' interfaces. Differences between liners or caps were off by 0.39 eV, or 128% of their measured size. Real liners and caps are often amorphous, and ours are crystals."], "members": [{"member": "coincidence interface of Ir(111) with N-terminated TiN(111)", "r²SCAN": -3.28, "PBEsol": -3.96, "RPBE": -3.05}, {"member": "coincidence interface of Ir(111) with Si-terminated 3C-SiC(111)", "r²SCAN": -0.46, "PBEsol": -0.39, "RPBE": -0.45}, {"member": "coincidence interface of Ir(111) with Ta-terminated WC-type TaN(0001)"}, {"member": "coincidence interface of Ir(111) with Ti-terminated TiN(111)", "note": "For Al in place of Ir, with one Ir vacancy, at the interface: the host can rebuild around it into a structure that is 0.87 eV lower in r²SCAN, at the relaxations' settings. That was set aside, so its forms here are only metastable, and a route through rebuilt ones might have a lower top.", "r²SCAN": -0.35, "PBEsol": -0.36, "RPBE": -0.34}, {"member": "coincidence interface of Ir(111) with β-Si3N4(0001)", "r²SCAN": -1.51, "PBEsol": -1.63, "RPBE": -1.49}]}]}